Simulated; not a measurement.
{"formula": "Fe3Al9Si", "space_group": "P6_3/mmc", "property": "magnetic ordering temperature, exchange couplings and magnons", "method": {"name": "r²SCAN linear response, with a classical Monte Carlo", "program": "The DFT code and UppASD 6.0.2"}, "notes": ["The spins are turned slightly, with all the electrons free to relax, and the energy is mapped on E = −Σ J e·e over pairs of unit vectors, so a positive J favours parallel spins.", "The Curie–Weiss temperature is much rougher than an ordering temperature, and can have the wrong sign where couplings compete.", "A coupling's neighbours are the number of such pairs that an atom of its first site has, on average.", "The remaining notes are on the crystal's structure and ground state.", "r²SCAN can give a metal moments that are too large, or that the real one lacks, and can choose the wrong order."], "caution": "Some of these results are doubtful; see the notes after them.", "values": {"neel_temperature_K": 304, "mean_field_temperature_K": 405, "curie_weiss_temperature_K": 276, "model_keeps_the_order": true, "magnon_bandwidth_meV": 237, "mean_spins_with_what_they_induce_μB": {"Fe": 1.21}, "chief_couplings": [{"pair": "Fe–Fe", "distance_Å": 2.69, "neighbours": 2, "spins": "parallel", "J_meV": 6.8}, {"pair": "Fe–Fe", "distance_Å": 4.06, "neighbours": 4, "spins": "opposed", "J_meV": -7.6}, {"pair": "Fe–Fe", "distance_Å": 4.73, "neighbours": 2, "spins": "parallel", "J_meV": 20.6}, {"pair": "Fe–Fe", "distance_Å": 4.87, "neighbours": 2, "spins": "opposed", "J_meV": 5.3}, {"pair": "Fe–Fe", "distance_Å": 6.23, "neighbours": 4, "spins": "opposed", "J_meV": -8.4}, {"pair": "Fe–Fe", "distance_Å": 7.18, "neighbours": 8, "spins": "opposed", "J_meV": 5.3}]}, "structure": {"cell": {"a": 7.417, "c": 7.502}, "sites": [["Fe", "6h", 0.1207, 0.2414, 0.25], ["Al", "6h", 0.4579, 0.9158, 0.25], ["Al", "12k", 0.2004, 0.4008, 0.5634], ["Si", "2a", 0, 0, 0]], "relaxed_in": "r²SCAN", "starting_structure": "a guess, made by putting other elements into another crystal's structure, and relaxing or resizing it with learned potentials"}, "ground_state": {"method": "r²SCAN", "program": "dft", "energy_above_hull_meV_per_atom": 0, "magnetic_order": "antiferromagnetic"}, "notes_on_the_results": {"notes": ["In this calculation it is a metal.", "All of one atom's couplings add up to: Fe +105 meV. In such a sum each counts as positive where it favours this order. The model fades them out between 12 and 24 Å, and each sum is of the faded ones, though the chief couplings are given whole. Couplings that aren't listed change these sums markedly. In the model, parallel spins lie 17 meV per spin above this order, with the structure held.", "In the model this order is stable against every small turn, so no spiral, canting or other order lies lower.", "Couplings that oppose this order cancel 45% of those that favour it. The Monte Carlo's figure is sensitive to errors in that share.", "The magnons are from linear spin-wave theory without anisotropy, and long waves travel at 33 km/s in the fastest direction. The long waves' speed in the slowest direction couldn't be settled. But the long waves depend too much on distant couplings for that to be given as a value. The higher magnons would be broadened by the electrons' spin flips.", "The response is on a k-mesh of 343 points, with a smearing of 0.1 eV.", "A metal's distant couplings converge slowly. In our test on 142 metals of up to 16 atoms, by the force theorem, a k-mesh 1.5 times as fine, with the couplings faded out by 36 Å, changed the mean-field temperature by a median 1%. It changed those stiffnesses and magnon speeds that we would give as values by a median 3%, and one in ten by over 14%, and it reversed the order's stability against small turns in 9 of the metals."]}, "run_times": {"this_property": ["r²SCAN single point (26 atoms, 4×4×4 k-mesh, spin-polarised, light settings): 17 s on 4 vCPUs (AMD EPYC).", "r²SCAN single point with exchange couplings (26 atoms, 7×7×7 k-mesh, spin-polarised): 27 min on 16 vCPUs (Intel Xeon).", "UppASD, classical Heisenberg Monte Carlo temperature scan with the model's ground state and spin waves (6 spins and 2,964 couplings per cell, supercells of some thousands of spins): 12 min on 2 vCPUs (AMD EPYC).", "Together these used 7.7 vCPU-hours."]}}